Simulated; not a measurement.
{"formula": "Rb2BiF7", "space_group": "C2/c", "property": "effective masses", "method": {"name": "r²SCAN without spin–orbit coupling or phonons, as the bare bands' conductivity masses, averaged over each edge's carriers at 300 K", "program": "The DFT code and BoltzTraP2 26.3.1", "known_error": "We have no test on bands as narrow as its holes', whose masses depend strongly on the functional, and whose real carriers often hop as small polarons, while in our tests the electrons' masses of 12 semiconductors were 8% off HSE06's."}, "notes": ["A carrier's mass is the harmonic mean over directions.", "The distance to the next band is the least at one k-point, among the states within 0.1 eV of the edge.", "Spin–orbit coupling on its heavy atoms can change the masses markedly.", "Values are capped at 50 mₑ. A heavier mass is only rough, and the interpolation's noise can make it far too light.", "Coordinates of k are in the reciprocal axes of the conventional cell.", "The remaining notes are on the crystal's structure and ground state.", "The gap of a halide in r²SCAN is typically 25 to 35% too narrow, by our tests."], "values": {"electron_mass_mₑ": 1.4, "electron_masses_by_direction_mₑ": {"along c": 1.3, "along b": 1.3, "normal to the bc plane": 1.6}, "electron_density_of_states_mass_mₑ": 1.3, "effective_density_of_conduction_states_at_300_K_per_cm3": 3.7e+19, "conduction_bottom_at": "Γ", "distance_to_the_next_conduction_band_eV": 0.49, "hole_mass_mₑ": 24, "hole_masses_by_direction_mₑ": {"at 7° from c": 13, "along b": 31, "at 7° from the normal to the bc plane": "over 50"}, "hole_density_of_states_mass_mₑ": 24, "effective_density_of_valence_states_at_300_K_per_cm3": 2.9e+21, "valence_top_at": "near k = (0, 0.65, 0)", "distance_to_the_next_valence_band_eV": 0.0}, "structure": {"cell": {"a": 13.562, "b": 6.919, "c": 8.72, "beta": 125.81}, "sites": [["Rb", "8f", 0.1715, 0.0079, 0.1166], ["Bi", "4e", 0, 0.4424, 0.25], ["F", "4e", 0, 0.1355, 0.25], ["F", "8f", 0.076, 0.3647, 0.1127], ["F", "8f", 0.1074, 0.3187, 0.7992], ["F", "8f", 0.1649, 0.3745, 0.4966]], "relaxed_in": "r²SCAN", "starting_structure": "a guess, made by putting other elements into another crystal's structure, and relaxing or resizing it with learned potentials"}, "ground_state": {"method": "r²SCAN", "program": "dft", "energy_above_hull_meV_per_atom": 0, "magnetic_order": "none"}, "notes_on_the_results": {"notes": ["The valence band comes within 0.02 eV of its top at Γ too.", "Holes, whose edge lies at a point near k = (0, 0.65, 0): 12.7 mₑ at 7° from c, 31.0 along b and 67 at 7° from the normal to the bc plane, with a harmonic mean of 23.9. Their band comes within 0.02 eV of that edge at Γ, where the gap counts as direct. Their density-of-states mass, with all bands and valleys, is 23.9 mₑ. At the edge's own wavevector, the next band lies 0.03 eV lower. Among the states within 0.1 eV of the edge, that vertical distance falls to zero."]}, "run_times": {"this_property": ["r²SCAN single point with band energies, 5 runs (20 atoms, 30 k-points): from 10 s (bands at 46 k-points) to 47 s (bands at 269 k-points) on 16 vCPUs, summing to 2.5 min.", "r²SCAN single point with band energies (20 atoms, 30 k-points, bands at 1 k-point): 16 s on 4 vCPUs (Intel Xeon).", "BoltzTraP2, band interpolation and Boltzmann transport (20 atoms, 11 bands, 385 irreducible k-points): 8 s on 4 vCPUs (Intel Xeon).", "Together these used 41 vCPU-minutes."]}}